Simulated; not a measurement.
{"formula": "Sr2PtTiO6", "space_group": "P2_1/c", "property": "elastic stiffness", "method": {"name": "r²SCAN, from the stresses under small strains with the atoms relaxed, at 0 K", "program": "dft", "known_error": "In our tests of r²SCAN on semiconductors and insulators without moments, the bulk modulus was typically 6% from the measured one (167 crystals), and the shear modulus 4%, mostly too high (57)."}, "notes": ["The values leave out spin–orbit coupling.", "The remaining notes are on the crystal's structure and ground state.", "In our tests on compounds of Rh, Ir, Pd, Pt or Au with oxygen or a halogen, the gap in r²SCAN was typically 30 to 50% narrower than HSE06's, which may itself be too wide.", "With spin–orbit coupling a gap in r²SCAN is usually too narrow, so it needn't be nearer the real one than the gap without."], "caution": "Some of these results are doubtful; see the notes after them.", "structure": {"cell": {"a": 5.576, "b": 5.534, "c": 9.616, "beta": 125.42}, "sites": [["Sr", "4e", 0.2515, 0.0105, 0.7497], ["Pt", "2a", 0, 0, 0], ["Ti", "2d", 0.5, 0, 0.5], ["O", "4e", 0.2074, 0.0019, 0.2536], ["O", "4e", 0.2614, 0.7305, 0.024], ["O", "4e", 0.2941, 0.2365, 0.0241]], "relaxed_in": "r²SCAN", "starting_structure": "a guess, made by putting other elements into another crystal's structure, and relaxing or resizing it with learned potentials"}, "values": {"bulk_modulus_GPa": null, "shear_modulus_GPa": null, "young_modulus_GPa": null, "poisson_ratio": null, "elastically_stable": null, "elastic_constants_GPa": null, "density_g_per_cm3": 7.06}, "ground_state": {"method": "r²SCAN", "program": "dft", "energy_above_hull_meV_per_atom": 0, "magnetic_order": "none"}, "notes_on_the_results": {"notes": ["A strain of about 1% moves atoms by up to 0.31 Å, too far for the stresses to be taken as linear in it, so there are no reliable elastic constants. The crystal is very soft along that motion, or unstable. Atoms of the site O2, counting that element's sites in the structure's order, move furthest, one of them roughly along [110], under the strain ε₂ = −1%, ε₄ = +1.5% (x along a and y in the plane of a and b).", "A linear fit to the stresses all the same gives, in GPa, C₁₁ = 295, C₁₂ = 138, C₁₃ = 145, C₂₂ = 292, C₂₃ = 118, C₃₃ = 309, C₄₄ = 22.1, C₅₅ = 80.9, C₆₆ = 60.9, C₁₅ = 3.8, C₂₅ = 4.9, C₃₅ = −9.5, C₄₆ = −1.3 (atoms relaxed under strains of about 1%, x along a and y in the plane of a and b). Hill's mean of those gives a bulk modulus of 188 GPa and a shear modulus of 58.2 GPa. These numbers may be far off, and don't count as results."]}, "run_times": {"this_property": ["r²SCAN relaxation in a fixed cell for the elastic constants, 8 runs (20 atoms, 72 k-points): from 15 s (5 steps) to 29 s (7 steps) on 16 vCPUs (AMD EPYC), summing to 2.6 min."]}}